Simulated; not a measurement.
{"title": "Electromigration barriers: the Si interstitial in TiSi2", "crystal": {"formula": "TiSi2", "structure": "C49", "space group": "Cmcm (63)", "r²SCAN conventional cell's edges in Å, and its angles": [3.527, 13.514, 3.565, 90.0, 90.0, 90.0]}, "method": "Plane-wave PAW DFT in our DFT code, in a periodic cell of 108 sites, at the perfect crystal's lattice at 0 K, with no spin–orbit coupling or zero-point energy. The learned potential PET-MAD proposed the starting structures, and gives none of the values. Structures and vibrations are r²SCAN's, without spin, with 0.25 eV of Gaussian smearing and k-points about 0.25 Å⁻¹ apart. Energies are single points on an interpolated mesh that is three times as fine, extrapolated from 0.15 eV of smearing to none, each with a search for lower electronic and magnetic states at 0.36 Å⁻¹. PBEsol and RPBE take those structures, scaled to their own volumes of the crystal. The smooth cutoff's middle is 360 eV in r²SCAN and 360 eV in the others. Each energy is corrected to zero pressure, by r²SCAN's stress and bulk modulus. The vibrations of the saddle of hop 2 were run separately, in 3 minutes on an H100, and aren't among its listed runs.", "lab_check": "This method missed its lab check. The main method differed from the measured values of 12 energies of vacancies' formation and migration by 12% on average; 5 elements' activation energies of self-diffusion by 3% on average; 5 elements' diffusion coefficients at high temperatures by a factor of 6.9 on average (all too low); 7 tracers' activation energies in compounds by 27% on average (5 too high); and 4 tracers' diffusion coefficients in compounds by a factor of 110 on average (all too low). Those are in Al, Co, Cu, Mo, MoSi2, Ni2Si, Ni3Al, NiAl, TiAl and W, and we found no firm value for Ru, Rh or Ir. Only the compounds' tracers were outside our limits. Compounds were taken as exactly stoichiometric, though a slight excess of one element can move their energies by more than these misses.", "our_tests": "In r²SCAN, in five or six crystals of high symmetry, cells of over twice the size moved 24 single defects' formation energies by 2% on average (0.13 eV at most), and 10 vacancies' barriers by 2% (0.08 eV). One of those cells' 9 searches for an interstitial missed its lowest form, by 0.2 eV. Denser k-points moved such energies by under 1% on average, and prefactors by up to threefold. A second search, on another potential, repeated 20 of 20 defects' barriers, and VASP's single points differed on 13 by under 1% on average (0.04 eV at most). A search can still miss a lower form or route. ", "about": "As this defect travels it carries 1 Si atom with it. A migration barrier is the highest saddle of the lowest route found on which the defect advances without end, over the lowest form that has the same atoms, which needn't lie on that route. How much it carries depends on its number too, so the activation energy adds its formation energy, with atoms taken from or given to the bulk. That is an effective energy at 300 °C, with the chemical potentials that the bulk's single defects set at the exact composition. Rates are from classical harmonic transition-state theory, with the forms in equilibrium with each other, and are poor for barriers under about 0.15 eV. All methods use r²SCAN's vibrations of all the free atoms, in which any mode under 1.0 THz counts as that, but for a saddle's unstable one. Diffusion is that of a walk on the listed hops. A hop with no prefactor of its own takes that of r²SCAN's limiting one, and a form with no vibrations of its own takes the entropy of r²SCAN's lowest. The walk's count of parallel paths can be threefold off. The temperatures stand for a working chip, an accelerated test and the hottest step in making its wiring, at zero pressure. The current's force isn't calculated here. Lengths are in Å, volumes in Å³, charges in e and moments in μB. Bader charges are rough, and are left out where the program found their basins unstable.", "search": {"about": "The potential tried the extra atom's hops, alone and in exchange with a neighbour. The defect could have at most two further misplaced atoms or empty sites, within about 5 Å. It sought no saddle over 7 eV. r²SCAN screened the likely hops by single points, and refined the lowest routes by climbing-image elastic bands.", "on the potential": {"forms": 5, "elastic bands": 156}, "in r²SCAN": {"single points": 9, "relaxations": 1, "elastic bands": 4}}, "effective formation energy of its lowest form, eV": {"r²SCAN": 4.26, "PBEsol": 4.37, "RPBE": 4.03, "spread": "0.33 eV, or 8% of their mean size"}, "supercell": [[10.5808, 0.0, 0.0], [0.0, 0.0, 10.6955], [0.0, -13.514, 0.0]], "perfect crystal, in r²SCAN": {"Si": {"mean Bader charge": -0.62, "mean Bader volume": 16.35}, "Ti": {"mean Bader charge": 1.25, "mean Bader volume": 9.8}}, "forms, with energies over each method's lowest": [{"form": 1, "energy, eV": {"r²SCAN": 0.0, "PBEsol": 0.0, "RPBE": 0.0}, "in r²SCAN": {"parts": [{"part": "Si interstitial", "neighbours": {"Si": "1 at 2.21, 4 at 2.25", "Ti": "4 at 2.70, 1 at 2.75"}}], "structure": {"elements, in order": "Si73Ti36", "positions": [[1.7634, -0.7985, 2.6738], [1.7635, -12.765, 0.8742], [1.7634, -10.1317, 2.6738], [1.7634, -3.3997, 0.9004], [1.7633, -0.9773, 6.1616], [1.7634, -12.765, 4.4734], [1.7635, -10.0272, 5.9658], [1.7635, -3.3997, 4.4472], [1.7635, -0.9774, 9.8816], [1.7635, -13.171, 8.0216], [1.7634, -10.9637, 8.0215], [1.7635, -3.4292, 8.0216], [3.5471, -7.528, 2.6738], [3.5354, -5.952, 0.893], [3.5335, -3.3873, 2.6738], [3.5719, -10.1277, 0.9311], [3.5315, -7.5343, 6.234], [3.5354, -5.952, 4.4547], [3.5329, -3.4034, 6.2307], [3.5718, -10.1277, 4.4166], [3.5315, -7.5343, 9.8093], [3.5231, -5.9659, 8.0216], [3.5329, -3.4034, 9.8125], [3.8094, -10.0286, 8.0216], [5.3, -0.7762, 2.6739], [5.2789, -12.7192, 0.8833], [5.3127, -10.1345, 2.6738], [5.2969, -3.388, 0.8925], [5.2924, -0.7922, 6.2331], [5.2789, -12.7191, 4.4644], [5.3305, -10.1154, 6.1883], [5.2969, -3.388, 4.4552], [5.2924, -0.7923, 9.81], [5.3005, -12.743, 8.0216], [5.3305, -10.1153, 9.8549], [5.2987, -3.4009, 8.0216], [7.0538, -7.5309, 2.6739], [7.0538, -5.9471, 0.8954], [7.0538, -3.371, 2.6738], [7.0538, -10.1354, 0.9179], [7.0538, -7.5222, 6.2249], [7.0538, -5.9471, 4.4523], [7.0538, -3.3784, 6.2351], [7.0538, -10.1356, 4.4297], [7.0538, -7.5221, 9.8183], [7.0539, -5.9499, 8.0216], [7.0538, -3.3784, 9.8081], [7.0539, -10.1305, 8.0216], [8.8078, -0.7762, 2.6738], [8.829, -12.7192, 0.8833], [8.7949, -10.1343, 2.6738], [8.8108, -3.388, 0.8925], [8.8153, -0.7923, 6.2331], [8.8289, -12.7192, 4.4644], [8.7772, -10.1154, 6.1881], [8.8108, -3.388, 4.4552], [8.8153, -0.7922, 9.81], [8.8073, -12.743, 8.0215], [8.7772, -10.1154, 9.855], [8.809, -3.4009, 8.0216], [-0.0204, -7.528, 2.6739], [-0.0086, -5.952, 0.893], [-0.0066, -3.3873, 2.6738], [-0.045, -10.1276, 0.931], [-0.0048, -7.5342, 6.2339], [-0.0086, -5.952, 4.4547], [-0.006, -3.4034, 6.2307], [-0.045, -10.1277, 4.4166], [-0.0048, -7.5342, 9.8093], [0.0037, -5.9659, 8.0216], [-0.006, -3.4034, 9.8124], [-0.2828, -10.029, 8.0215], [1.7636, 3.4865, -0.6182], [1.7634, -5.3716, 2.6738], [1.7634, -8.1051, 0.9272], [1.7634, -5.3749, 6.2343], [1.7634, -8.105, 4.4205], [1.7634, -5.3748, 9.8089], [1.7633, -8.213, 8.0217], [3.5219, -12.1168, 2.6738], [3.5444, -1.4135, 0.9073], [3.492, -12.0807, 6.2795], [3.5443, -1.4136, 4.4404], [3.4922, -12.0807, 9.7638], [3.5494, -1.4546, 8.0216], [5.2937, -5.3593, 2.6739], [5.2993, -8.1444, 0.8999], [5.2916, -5.3662, 6.2364], [5.2992, -8.1445, 4.4479], [5.2915, -5.3662, 9.8068], [5.3261, -8.1009, 8.0216], [7.0539, -12.1202, 2.6738], [7.0539, -1.3951, 0.8911], [7.0539, -12.1062, 6.2334], [7.0539, -1.3952, 4.4566], [7.0539, -12.1061, 9.8097], [7.0539, -1.4009, 8.0216], [8.814, -5.3592, 2.6739], [8.8083, -8.1444, 0.8998], [8.816, -5.3662, 6.2364], [8.8083, -8.1444, 4.4478], [8.8161, -5.3662, 9.8068], [8.7816, -8.101, 8.0216], [0.0051, -12.1167, 2.6738], [-0.0174, -1.4135, 0.9072], [0.0348, -12.0807, 6.2793], [-0.0175, -1.4136, 4.4404], [0.0349, -12.0807, 9.7637], [-0.0225, -1.4546, 8.0216]]}}}], "hops, with energies likewise": [{"hop": 1, "from form": 1, "to form": 1, "moves": ["Si goes 1.75 Å, from Si's site to off the sites", "Si goes 1.75 Å, from off the sites to Si's site"], "saddle, eV": {"r²SCAN": 0.81, "PBEsol": 0.86, "RPBE": 0.73}, "r²SCAN Vineyard prefactor from form 1, THz": 4.0}, {"hop": 2, "from form": 1, "to form": 1, "moves": ["Si goes 1.91 Å, from Si's site to Si's site", "Si goes 1.57 Å along about ⟨010⟩, from off the sites to Si's site", "Si goes 1.57 Å along about ⟨010⟩, from Si's site to off the sites"], "saddle, eV": {"r²SCAN": 1.02, "PBEsol": 0.93, "RPBE": 0.95}, "r²SCAN Vineyard prefactor from form 1, THz": 5.6}, {"hop": 3, "from form": 1, "to form": 1, "moves": ["Si goes 1.78 Å, from off the sites to Si's site", "Si goes 1.78 Å, from Si's site to off the sites"], "saddle, eV": {"r²SCAN": 1.01, "PBEsol": 1.04, "RPBE": 0.91}, "r²SCAN Vineyard prefactor from form 1, THz": 7.1}, {"hop": 4, "from form": 1, "to form": 1, "moves": ["Si goes 1.94 Å, from off the sites to Si's site", "Si goes 1.92 Å, from Si's site to off the sites"], "saddle, eV": {"r²SCAN": 1.45, "PBEsol": 1.43, "RPBE": 1.33}, "r²SCAN Vineyard prefactor from form 1, THz": 15.0}], "directions": {"along a": {"the hops in one period of r²SCAN's route, each in some orientation and sense": [1], "limiting hop": {"r²SCAN": 1, "PBEsol": 1, "RPBE": 1}, "migration barrier, eV": {"r²SCAN": 0.81, "PBEsol": 0.86, "RPBE": 0.73, "spread": "0.13 eV, or 16% of their mean size"}, "activation energy, with its formation, eV": {"r²SCAN": 5.07, "PBEsol": 5.23, "RPBE": 4.77, "spread": "0.46 eV, or 9% of their mean size"}, "r²SCAN migration volume": 3.5, "rates": {"r²SCAN unstable mode, i THz": 3.9, "r²SCAN Vineyard prefactor from form 1, in the fixed cell, THz": 4.0, "prefactor with thermal expansion, as used, THz": 13.0, "log10 of the passages over one such saddle each way, per second, over the number of defects in the lowest form": {"100 °C": {"r²SCAN": 2.1, "PBEsol": 1.5, "RPBE": 3.2, "spread": 1.7}, "300 °C": {"r²SCAN": 6.0, "PBEsol": 5.5, "RPBE": 6.7, "spread": 1.2}, "400 °C": {"r²SCAN": 7.0, "PBEsol": 6.7, "RPBE": 7.6, "spread": 0.9}}}, "log10 of the defect's own diffusion coefficient at 300 °C, in cm²/s": {"r²SCAN": -9.0, "PBEsol": -9.4, "RPBE": -8.2}, "limiting saddle, in r²SCAN": {"moving atoms": [{"element": "Si", "off the straight line": 0.07, "neighbours": {"Si": "3 at 2.23, 1 at 2.39, 1 at 2.57", "Ti": "1 at 2.56, 2 at 2.58"}}, {"element": "Si", "off the straight line": 0.07, "neighbours": {"Si": "3 at 2.23, 1 at 2.39, 1 at 2.57", "Ti": "1 at 2.56, 2 at 2.58"}}], "structure": {"elements, in order": "Si73Ti36", "positions": [[1.7565, -0.8004, 2.6738], [1.7549, -12.7383, 0.8963], [1.7452, -10.132, 2.6738], [1.7613, -3.3922, 0.8927], [1.7639, -0.8597, 6.1973], [1.7549, -12.7383, 4.4514], [1.6924, -10.0443, 5.9956], [1.7613, -3.3922, 4.4549], [1.7639, -0.8596, 9.8459], [1.743, -12.9295, 8.0216], [2.409, -10.6377, 8.0216], [1.7601, -3.4017, 8.0216], [3.5269, -7.5173, 2.6738], [3.5269, -5.9613, 0.8804], [3.5269, -3.3844, 2.6738], [3.5269, -10.1135, 0.9403], [3.5269, -7.575, 6.2397], [3.5269, -5.9613, 4.4673], [3.5269, -3.3935, 6.234], [3.5269, -10.1135, 4.4073], [3.5269, -7.575, 9.8034], [3.5269, -5.9946, 8.0216], [3.5269, -3.3936, 9.8091], [4.6449, -10.6378, 8.0216], [5.2972, -0.8004, 2.6738], [5.2989, -12.7383, 0.8963], [5.3085, -10.132, 2.6738], [5.2925, -3.3922, 0.8927], [5.2898, -0.8597, 6.1973], [5.2989, -12.7383, 4.4514], [5.3613, -10.0443, 5.9956], [5.2925, -3.3922, 4.4549], [5.2898, -0.8597, 9.8459], [5.3107, -12.9295, 8.0216], [5.3614, -10.0443, 10.0475], [5.2937, -3.4017, 8.0216], [7.0721, -7.5137, 2.6739], [7.0588, -5.9404, 0.8895], [7.0557, -3.3762, 2.6738], [7.1091, -10.1312, 0.9414], [7.057, -7.5307, 6.2292], [7.0588, -5.9403, 4.4582], [7.0557, -3.3847, 6.236], [7.1091, -10.1313, 4.4063], [7.057, -7.5307, 9.8139], [7.0484, -5.9761, 8.0216], [7.0557, -3.3847, 9.8072], [7.1572, -10.1153, 8.0216], [8.8173, -0.7845, 2.6738], [8.8173, -12.7276, 0.8856], [8.8173, -10.1243, 2.6739], [8.8173, -3.3853, 0.8904], [8.8173, -0.7838, 6.2353], [8.8173, -12.7276, 4.4621], [8.8173, -10.1156, 6.2104], [8.8173, -3.3853, 4.4573], [8.8173, -0.7838, 9.8078], [8.8173, -12.7256, 8.0216], [8.8173, -10.1156, 9.8327], [8.8173, -3.3909, 8.0216], [-0.0183, -7.5137, 2.6739], [-0.005, -5.9404, 0.8895], [-0.0019, -3.3762, 2.6738], [-0.0553, -10.1312, 0.9414], [-0.0032, -7.5307, 6.2292], [-0.005, -5.9403, 4.4581], [-0.0019, -3.3847, 6.236], [-0.0553, -10.1312, 4.4063], [-0.0032, -7.5307, 9.8139], [0.0054, -5.976, 8.0216], [-0.0019, -3.3847, 9.8072], [-0.1034, -10.1153, 8.0216], [1.6924, 3.4697, -0.648], [1.7641, -5.3628, 2.6738], [1.753, -8.1125, 0.9283], [1.766, -5.3668, 6.2381], [1.753, -8.1125, 4.4193], [1.766, -5.3668, 9.8051], [1.7208, -8.1705, 8.0216], [3.5269, -12.1123, 2.6738], [3.5269, -1.4087, 0.9099], [3.5269, -12.1125, 6.218], [3.5269, -1.4087, 4.4378], [3.5269, -12.1125, 9.8252], [3.5269, -1.4231, 8.0216], [5.2897, -5.3628, 2.6738], [5.3008, -8.1125, 0.9283], [5.2877, -5.3668, 6.2381], [5.3008, -8.1125, 4.4193], [5.2877, -5.3668, 9.8051], [5.333, -8.1706, 8.0216], [7.0608, -12.1153, 2.6738], [7.0631, -1.4047, 0.8978], [7.0561, -12.099, 6.2328], [7.0631, -1.4047, 4.4499], [7.0561, -12.099, 9.8104], [7.0572, -1.41, 8.0216], [8.8173, -5.3535, 2.6739], [8.8173, -8.1373, 0.8968], [8.8173, -5.3608, 6.2417], [8.8173, -8.1373, 4.4509], [8.8173, -5.3608, 9.8014], [8.8173, -8.1284, 8.0216], [-0.007, -12.1153, 2.6738], [-0.0093, -1.4047, 0.8978], [-0.0024, -12.099, 6.2328], [-0.0093, -1.4047, 4.4499], [-0.0024, -12.099, 9.8104], [-0.0034, -1.41, 8.0216]]}}}, "along b": {"the hops in one period of r²SCAN's route, each in some orientation and sense": [4, 2], "limiting hop": {"r²SCAN": 4, "PBEsol": 4, "RPBE": 4}, "migration barrier, eV": {"r²SCAN": 1.45, "PBEsol": 1.43, "RPBE": 1.33, "spread": "0.12 eV, or 8% of their mean size"}, "activation energy, with its formation, eV": {"r²SCAN": 5.71, "PBEsol": 5.8, "RPBE": 5.37, "spread": "0.43 eV, or 8% of their mean size"}, "r²SCAN migration volume": 3.3, "rates": {"r²SCAN unstable mode, i THz": 4.1, "r²SCAN Vineyard prefactor from form 1, in the fixed cell, THz": 15.0, "prefactor with thermal expansion, as used, THz": 45.0, "log10 of the passages over one such saddle each way, per second, over the number of defects in the lowest form": {"100 °C": {"r²SCAN": -5.9, "PBEsol": -5.7, "RPBE": -4.3, "spread": 1.6}, "300 °C": {"r²SCAN": 0.9, "PBEsol": 1.1, "RPBE": 1.9, "spread": 1.0}, "400 °C": {"r²SCAN": 2.8, "PBEsol": 2.9, "RPBE": 3.7, "spread": 0.9}}}, "log10 of the defect's own diffusion coefficient at 300 °C, in cm²/s": {"r²SCAN": -13.1, "PBEsol": -13.0, "RPBE": -12.1}, "limiting saddle, in r²SCAN": {"moving atoms": [{"element": "Si", "off the straight line": 0.07, "neighbours": {"Si": "1 at 2.20, 1 at 2.24, 1 at 2.32, 1 at 2.38, 1 at 2.56", "Ti": "1 at 2.48, 1 at 2.54, 1 at 2.66"}}, {"element": "Si", "off the straight line": 0.07, "neighbours": {"Si": "1 at 2.20, 1 at 2.24, 1 at 2.31, 1 at 2.38, 1 at 2.53", "Ti": "1 at 2.49, 1 at 2.55, 1 at 2.67"}}], "structure": {"elements, in order": "Si73Ti36", "positions": [[1.7765, -0.7837, 2.6787], [1.7838, -12.7538, 0.8697], [1.8137, -10.137, 2.6398], [1.7734, -3.383, 0.893], [1.7746, -0.8873, 6.1838], [1.7785, -12.7159, 4.4699], [0.5872, -9.4742, 6.1316], [1.773, -3.3773, 4.4413], [1.7788, -0.9258, 9.8582], [1.7777, -13.0181, 8.0413], [1.8733, -10.7906, 7.4118], [1.7734, -3.3926, 8.0209], [3.5337, -7.5429, 2.6603], [3.5404, -5.9646, 0.8864], [3.5398, -3.3783, 2.6709], [3.5541, -10.142, 0.891], [3.5198, -7.562, 6.2257], [3.5334, -5.9691, 4.4492], [3.5415, -3.3812, 6.2281], [3.4507, -10.14, 4.5294], [3.5385, -7.5407, 9.7945], [3.5309, -5.9693, 8.011], [3.5398, -3.3865, 9.8053], [3.8404, -10.0726, 8.0722], [5.3035, -0.7939, 2.6706], [5.2842, -12.7321, 0.8887], [5.2279, -10.1348, 2.7341], [5.2976, -3.3897, 0.8887], [5.3043, -0.7971, 6.2359], [5.3059, -12.7296, 4.4494], [5.3218, -10.1298, 6.1818], [5.3002, -3.3841, 4.4486], [5.3001, -0.8045, 9.8091], [5.3245, -12.7551, 8.0283], [5.3441, -10.1292, 9.8747], [5.2989, -3.3928, 8.0188], [7.0544, -7.5425, 2.6775], [7.0485, -5.963, 0.8909], [7.0544, -3.37, 2.6684], [6.9938, -10.1362, 0.9542], [7.0597, -7.5278, 6.2243], [7.0548, -5.9592, 4.4444], [7.054, -3.3686, 6.2318], [7.0523, -10.1347, 4.4202], [7.0622, -7.5313, 9.8081], [7.0578, -5.957, 8.0197], [7.0547, -3.3752, 9.8026], [7.0534, -10.1431, 8.0306], [8.8108, -0.7954, 2.6691], [8.8094, -12.7361, 0.8828], [8.7541, -10.1353, 2.6219], [8.8161, -3.3764, 0.8884], [8.8247, -0.7862, 6.231], [8.8274, -12.7268, 4.4434], [8.7292, -10.1356, 6.2242], [8.8146, -3.3684, 4.4454], [8.8174, -0.8051, 9.8059], [8.8132, -12.7456, 8.0261], [8.7031, -10.1302, 9.9213], [8.815, -3.3755, 8.02], [-0.0109, -7.5107, 2.656], [0.0007, -5.9437, 0.882], [0.0029, -3.3698, 2.6641], [-0.0063, -10.1352, 0.892], [-0.0208, -7.2489, 6.227], [0.0013, -5.854, 4.3925], [0.0017, -3.362, 6.2287], [-0.0466, -10.2104, 4.1571], [-0.0056, -7.5157, 9.7937], [0.0041, -5.8569, 8.0655], [0.0024, -3.3797, 9.81], [-0.2466, -10.1343, 8.2661], [1.7765, 3.3815, -0.814], [1.7752, -5.3553, 2.6556], [1.7653, -8.1482, 0.8758], [1.7718, -5.3376, 6.2305], [1.7369, -8.1042, 4.3997], [1.7796, -5.3589, 9.8107], [1.7396, -8.1983, 8.0131], [3.5302, -12.1304, 2.6705], [3.5462, -1.4081, 0.9023], [3.5836, -12.169, 6.2654], [3.5452, -1.4045, 4.4421], [3.5332, -12.1142, 9.7844], [3.5465, -1.4274, 8.0227], [5.2955, -5.3598, 2.6701], [5.2899, -8.1499, 0.8965], [5.2923, -5.3637, 6.2314], [5.2924, -8.1463, 4.4509], [5.2955, -5.3658, 9.7995], [5.3309, -8.1186, 8.0152], [7.0472, -12.1219, 2.6717], [7.0557, -1.3973, 0.8877], [7.0677, -12.1177, 6.2302], [7.0609, -1.3936, 4.4527], [7.0499, -12.1197, 9.8177], [7.0624, -1.4005, 8.018], [8.8084, -5.3473, 2.6573], [8.8095, -8.1471, 0.8955], [8.8076, -5.3323, 6.2307], [8.831, -8.1587, 4.4513], [8.8108, -5.3511, 9.8109], [8.815, -8.1367, 8.0139], [0.0113, -12.1537, 2.6295], [-0.0048, -1.3978, 0.9012], [0.0024, -12.0712, 6.2602], [-0.0023, -1.3969, 4.4417], [0.0081, -12.1335, 9.8007], [0.0015, -1.4147, 8.0209]]}}}, "along c": {"the hops in one period of r²SCAN's route, each in some orientation and sense": [3], "limiting hop": {"r²SCAN": 3, "PBEsol": 2, "RPBE": 3}, "migration barrier, eV": {"r²SCAN": 1.01, "PBEsol": 0.93, "RPBE": 0.91, "spread": "0.09 eV, or 10% of their mean size"}, "activation energy, with its formation, eV": {"r²SCAN": 5.27, "PBEsol": 5.3, "RPBE": 4.95, "spread": "0.35 eV, or 7% of their mean size"}, "r²SCAN migration volume": 3.4, "rates": {"r²SCAN unstable mode, i THz": 4.3, "r²SCAN Vineyard prefactor from form 1, in the fixed cell, THz": 7.1, "prefactor with thermal expansion, as used, THz": 23.0, "prefactor in a method with another limiting hop or lowest form, from r²SCAN's vibrations of those, with thermal expansion, as used, THz": {"PBEsol": 5.5}, "log10 of the passages over one such saddle each way, per second, over the number of defects in the lowest form": {"100 °C": {"r²SCAN": -0.3, "PBEsol": 0.2, "RPBE": 1.0, "spread": 1.3}, "300 °C": {"r²SCAN": 4.5, "PBEsol": 4.6, "RPBE": 5.3, "spread": 0.8}, "400 °C": {"r²SCAN": 5.8, "PBEsol": 5.8, "RPBE": 6.5, "spread": 0.7}}}, "log10 of the defect's own diffusion coefficient at 300 °C, in cm²/s": {"r²SCAN": -10.4, "PBEsol": -10.5, "RPBE": -9.6}, "limiting saddle, in r²SCAN": {"moving atoms": [{"element": "Si", "off the straight line": 0.08, "neighbours": {"Si": "2 at 2.22, 1 at 2.26, 1 at 2.39, 1 at 2.58", "Ti": "3 at 2.57"}}, {"element": "Si", "off the straight line": 0.08, "neighbours": {"Si": "2 at 2.22, 1 at 2.26, 1 at 2.39, 1 at 2.58", "Ti": "3 at 2.57"}}], "structure": {"elements, in order": "Si73Ti36", "positions": [[1.7634, -0.8634, 2.72], [1.7634, -12.9493, 0.8912], [1.7634, -10.1166, 2.7676], [1.7634, -3.4055, 0.8943], [1.7634, -0.8633, 6.1929], [1.7634, -12.733, 4.4564], [1.7634, -10.1166, 6.1453], [1.7635, -3.3925, 4.4564], [1.7634, -0.9652, 9.8042], [1.7634, -12.9493, 8.0216], [1.7634, -10.6523, 8.6738], [1.7634, -3.4055, 8.0185], [3.535, -7.5288, 2.6769], [3.526, -5.9735, 0.8818], [3.53, -3.3886, 2.6762], [3.7774, -10.0475, 0.9623], [3.5351, -7.5289, 6.236], [3.5282, -5.9474, 4.4565], [3.53, -3.3886, 6.2366], [3.5471, -10.1287, 4.4564], [3.5118, -7.5786, 9.8042], [3.526, -5.9735, 8.0311], [3.5322, -3.3937, 9.8042], [3.7774, -10.0475, 7.9507], [5.2967, -0.7911, 2.6799], [5.3085, -12.7361, 0.8982], [5.3392, -10.124, 2.7329], [5.2953, -3.3887, 0.8905], [5.2967, -0.7911, 6.2329], [5.28, -12.7236, 4.4564], [5.3392, -10.124, 6.18], [5.2933, -3.386, 4.4564], [5.2972, -0.7935, 9.8042], [5.3085, -12.7362, 8.0146], [5.3437, -10.0996, 9.8042], [5.2953, -3.3887, 8.0223], [7.0538, -7.5124, 2.6857], [7.0538, -5.9313, 0.896], [7.0538, -3.3731, 2.6758], [7.0539, -10.1305, 0.9134], [7.0538, -7.5124, 6.2272], [7.0538, -5.9314, 4.4565], [7.0538, -3.3731, 6.2371], [7.0538, -10.1244, 4.4564], [7.0538, -7.5018, 9.8042], [7.0539, -5.9313, 8.0169], [7.0538, -3.3798, 9.8042], [7.0538, -10.1306, 7.9995], [8.811, -0.7911, 2.6799], [8.7991, -12.7361, 0.8982], [8.7685, -10.124, 2.7328], [8.8124, -3.3887, 0.8906], [8.811, -0.7911, 6.2329], [8.8276, -12.7236, 4.4564], [8.7685, -10.124, 6.18], [8.8144, -3.386, 4.4564], [8.8104, -0.7935, 9.8042], [8.7991, -12.7361, 8.0146], [8.764, -10.0996, 9.8042], [8.8123, -3.3887, 8.0223], [-0.0082, -7.5288, 2.6769], [0.0008, -5.9735, 0.8818], [-0.0031, -3.3886, 2.6762], [-0.2505, -10.0475, 0.9622], [-0.0082, -7.5288, 6.236], [-0.0013, -5.9473, 4.4565], [-0.0031, -3.3886, 6.2366], [-0.0202, -10.1287, 4.4564], [0.0151, -7.5786, 9.8042], [0.0008, -5.9735, 8.0311], [-0.0053, -3.3937, 9.8042], [-0.2505, -10.0475, 7.9506], [1.7635, 2.8616, 0.2392], [1.7634, -5.3737, 2.6711], [1.7634, -8.1689, 0.925], [1.7634, -5.3737, 6.2418], [1.7634, -8.1313, 4.4565], [1.7634, -5.3672, 9.8042], [1.7634, -8.169, 7.9879], [3.529, -12.1038, 2.6668], [3.5363, -1.4143, 0.8997], [3.5289, -12.1038, 6.2461], [3.5425, -1.4105, 4.4564], [3.5534, -12.1119, 9.8042], [3.5363, -1.4143, 8.0132], [5.2863, -5.3579, 2.674], [5.3266, -8.107, 0.8998], [5.2863, -5.3579, 6.2389], [5.294, -8.1364, 4.4564], [5.2872, -5.3608, 9.8042], [5.3266, -8.1071, 8.0131], [7.0538, -12.1114, 2.6867], [7.0538, -1.3997, 0.8905], [7.0538, -12.1114, 6.2262], [7.0538, -1.3969, 4.4564], [7.0538, -12.1022, 9.8042], [7.0538, -1.3997, 8.0223], [8.8214, -5.3579, 2.674], [8.7811, -8.107, 0.8998], [8.8214, -5.3579, 6.2389], [8.8137, -8.1364, 4.4564], [8.8204, -5.3608, 9.8042], [8.7811, -8.1071, 8.0131], [-0.0021, -12.1038, 2.6667], [-0.0094, -1.4143, 0.8997], [-0.0021, -12.1038, 6.2461], [-0.0157, -1.4105, 4.4564], [-0.0265, -12.1119, 9.8042], [-0.0094, -1.4143, 8.0132]]}}}}, "for reference, copper's vacancy, calculated alike": {"migration barrier, eV": {"r²SCAN": 0.81, "PBEsol": 0.82, "RPBE": 0.69}, "activation energy, with its formation, eV": {"r²SCAN": 1.96, "PBEsol": 2.07, "RPBE": 1.68}}, "run_times": ["r²SCAN relaxation of the crystal, and its stresses in each functional, in our DFT code (6 atoms): 96 s on 16 vCPUs (AMD EPYC).", "r²SCAN relaxation in our DFT code (108 atoms): 10 s on 16 vCPUs (AMD EPYC).", "r²SCAN single point, with a search for lower electronic states, in our DFT code, 6 runs (108 to 109 atoms): 15 to 21 s each on one H200.", "PBEsol single point, with a search for lower electronic states, in our DFT code, 6 runs (108 to 109 atoms): 12 to 21 s each on one H200.", "RPBE single point, with a search for lower electronic states, in our DFT code, 6 runs (108 to 109 atoms): 11 to 21 s each on one H200.", "r²SCAN vibrations in our DFT code, 6 runs (108 to 109 atoms): 15 to 424 s each on one H200.", "search for forms and paths on a learned potential (109 atoms): 3,908 s on 16 vCPUs (AMD EPYC).", "r²SCAN single points on proposed structures in our DFT code, 2 runs (109 atoms): 63 to 120 s each on 16 vCPUs (AMD EPYC).", "r²SCAN relaxation in our DFT code (109 atoms): 10 s on one H200.", "r²SCAN climbing-image elastic band in our DFT code, 2 runs (109 atoms): 187 to 277 s each on 16 vCPUs (AMD EPYC).", "r²SCAN climbing-image elastic band in our DFT code, 2 runs (109 atoms): 21 to 22 s each on one H200."]}